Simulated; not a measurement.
{"formula": "Ba5P3H", "space_group": "P6_3/mcm", "property": "lattice thermal conductivity", "of": {"temperature_K": 300}, "method": {"name": "harmonic phonons by finite displacements in r²SCAN+rVV10", "program": "Our DFT code for the forces and phonopy 4.13 for the interpolation, with our own scripts for the force constants and sums", "known_error": "In our tests of r²SCAN, 11 of 136 crystals with a measured structure had an imaginary mode, and in 7 crystals whose lowest mode was at 20i to 73i cm⁻¹, VASP's lay within 9 cm⁻¹ of it."}, "caution": "The crystal's structure or ground state is in some doubt; see the notes after the results.", "values": {"conductivity_W_per_m_K": null}, "structure": {"cell": {"a": 9.232, "c": 7.419}, "sites": [["Ba", "4d", "1/3", "2/3", 0], ["Ba", "6g", 0.2522, 0, 0.25], ["P", "6g", 0.6062, 0, 0.25], ["H", "2b", 0, 0, 0]], "relaxed_in": "r²SCAN+rVV10", "starting_structure": "a guess, made by putting other elements into another crystal's structure, and relaxing or resizing it with learned potentials"}, "ground_state": {"method": "r²SCAN+rVV10", "program": "our DFT code", "energy_above_hull_meV_per_atom": 0, "magnetic_order": "none"}, "notes_on_the_results": {"notes": ["No conductivity was calculated, since the Boltzmann equation needs every phonon to be real.", "There are imaginary modes at 2 of the 4 wavevectors that were calculated. The lowest calculated mode is 23i cm⁻¹ at M. It has 98% of its kinetic energy on Ba, and moves the atoms mostly along c. Ba moves furthest. So the crystal would probably distort at 0 K, unless zero-point motion prevents it. Heat can make such a structure stable, which harmonic phonons can't show.", "The remaining notes are on the crystal's structure and ground state.", "At its size, the gap in r²SCAN+rVV10 is typically 20 to 40% too narrow, by our tests, and can be under half the real one."]}, "run_times": {"this_property": ["Our DFT code, r²SCAN+rVV10 single point, 30 runs: from 27 s (18 atoms, 6×6×6 k-mesh) to 6.2 min (36 atoms, 108 k-points) on 16 vCPUs, summing to 56 min.", "Our DFT code, r²SCAN DFPT permittivity and Born charges with their ground state (18 atoms, 80 k-points, further k-points of its own for the field's response): 1.7 min on 16 vCPUs (Intel Xeon).", "phonopy, phonon spectrum and thermal properties from given force constants (18 atoms): 5 s on 4 vCPUs (Intel Xeon).", "phonopy, phonon density of states from given force constants (18 atoms): 2 s on 4 vCPUs (Intel Xeon).", "Together these used 15 vCPU-hours."]}}